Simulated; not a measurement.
{"formula": "BaRu4P12", "space_group": "Im-3", "property": "Bader charges", "method": {"name": "r²SCAN, with Bader's analysis of the density", "program": "our DFT code", "known_error": "In our tests on over 100 crystals, our DFT code's and VASP's mean charges of an element differed by 0.01 e in the median, and by about 0.3 e at most, in perchlorates, where our DFT code's match a calculation with all the electrons."}, "notes": ["A Bader charge is not an oxidation state: in a salt it's usually smaller, and in an alloy it also counts how the atoms share the space.", "Our own script averages the atoms' charges, and gives any maximum of the density on a bond between two like atoms of a non-metal or metalloid to those atoms.", "Electrons between the atoms, as in an electride, count as an atom's unless the density has a maximum there."], "structure": {"cell": {"a": 8.126}, "sites": [["Ba", "2a", 0, 0, 0], ["Ru", "8c", 0.25, 0.25, 0.25], ["P", "24g", 0, 0.1446, 0.3609]], "relaxed_in": "r²SCAN", "starting_structure": "a guess, made by putting other elements into another crystal's structure, and relaxing or resizing it with learned potentials"}, "values": {"mean_charges_e": {"Ba": 1.29, "Ru": 0.09, "P": -0.14}, "mean_basin_volumes_Å3": {"Ba": 20.6, "Ru": 15.3, "P": 15.6}}, "ground_state": {"method": "r²SCAN", "program": "our DFT code", "energy_above_hull_meV_per_atom": 32, "magnetic_order": "none"}, "run_times": {"this_property": ["Our DFT code, r²SCAN single point with Bader charges (17 atoms, 7×7×7 k-mesh): 27 s on 4 vCPUs (AMD EPYC)."]}}